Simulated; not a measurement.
{"step": "CH2NC* → CHNC* + H*", "face": "δ-Ni₂Si(100)", "method": "r²SCAN+rVV10 single points in two plane-wave PAW programs, our DFT code and VASP 6.6.1 (at 600 eV, mostly on its GW or hard potentials, with real-space projectors and from a rough start in RPBE), on a saddle and the minima on its two sides, as rev-vdW-DF2 made them from a learned potential's path. They share the slab of 72 atoms, the k-mesh and the smearing. Both values are without spin, so that they can be compared. rev-vdW-DF2 found no moment at the saddle, though r²SCAN may have a lower, magnetic state. The minima needn't be the lowest states of the reactants and products, and a star marks what is adsorbed. This tests the programs, and says nothing of the functional's own error.", "bonded": {"before": "C to 2 Ni (×2); H to 1 Ni", "top": "C to 2 Ni (×2); H to 1 Ni", "after": "C to 2 Ni (×2); H to 1 Ni and 1 Si"}, "top_above_the_minimum_before_it_eV": {"our DFT code": 0.437, "VASP": 0.441, "difference": "0.004 eV, 0.9% of their mean size"}, "top_above_the_minimum_after_it_eV": {"our DFT code": 0.267, "VASP": 0.266, "difference": "0.001 eV, 0.4% of their mean size"}, "run_times": ["r²SCAN+rVV10 single point on a slab in our DFT code, with a search for lower electronic states, 3 runs (77 atoms): 121 to 131 s each on 16 vCPUs (AMD EPYC)."]}